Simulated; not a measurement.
{"subject": "Diffusion of N as an interstitial along the Σ5 (210)[001] symmetric tilt boundary of NiAl (CsCl type)", "series": ["Interstitials diffusing along the Σ5 (210)[001] symmetric tilt boundary of NiAl (CsCl type), in which the moving element changes", "Diffusion of N as an interstitial along grain boundaries of NiAl (CsCl type), in which the boundary changes"], "method": "Plane-wave PAW r²SCAN, at a cutoff of 510 eV, with no spin–orbit coupling, zero-point energy, tunnelling or entropy. The periodic cell has 176 sites and one defect, 8.6 Å from its images. Its size is fixed, as are the atoms at its second boundary, 14.4 Å away. The perfect crystal's cell has 128 sites, and meshes that are about as dense. A learned potential proposed the defect's forms and the hops between them, some of several atoms at once, within about 4.5 Å of the boundary. An optimiser of ours then relaxed on r²SCAN's forces the forms that might be lowest, and the forms and saddles of the lowest routes, aiming at 0.03 eV/Å, on 5 k-points and with a Gaussian smearing of 0.25 eV. Those runs had no spin. Hops in which atoms pass from site to site in a ring round the cell, or that take an antisite about half its width from the rest of the defect, were left out. Each relaxed hop was traced from end to end, in steps that move no atom by more than about 1 Å, so a short one may have no points but its ends and its top. No frequencies were calculated. Each energy is a single point on 27 k-points, with a search for lower electronic states, extrapolated from a smearing of 0.15 eV. There the program solves a few k-points and interpolates to the rest, and the search's trials take a coarser mesh. The other methods are such single points on r²SCAN's deciding structures, on 27 k-points, scaled to their own volume of NiAl: PBEsol (480 eV, lengths × 0.9993) and RPBE (480 eV, lengths × 1.0186). Lengths, charges and moments are r²SCAN's. A route is a chain of hops that carries N on without end, at least partly along the named direction, and its migration barrier is its highest point over that defect's lowest form. Each migration barrier counts from the lowest state in its own cell, so where the boundary binds the mover it can have a higher one than the crystal and still carry more.", "known_errors": "In random cases without a gap, a second search, twice as hard and on another potential, changed the easiest direction's value by 0.03 eV on average (2% of the mean value), and by over 0.1 eV in 4 of 32, and the other direction's by 0.02 eV on average (1% of the mean value), and by over 0.1 eV in 3 of 32. In tests, mostly of metals' grain boundaries, a new search in a cell of about twice the area changed the easiest direction's value by 0.15 eV on average (8% of the mean value), and by over 0.1 eV in 7 of 12, and the other direction's by 0.13 eV on average (6% of the mean value), and by over 0.1 eV in 3 of 11. One ordered boundary or interface at 0 K isn't a real one, which is more disordered and has many routes.", "lab_check": "Too few measurements could be compared to pass or fail our migration barriers in conducting compounds. The mean error of r²SCAN was 1.56 eV for 3 loosely measured activation energies of guests in films of TiN (205% of their size, with all of ours too high). Such measurements disagree widely, and a film may have open gaps between its grains.", "clean_boundary": {"method": "r²SCAN", "crystal": "CsCl type", "sigma": 5, "disorientation_deg": 36.87, "energy_J_m2": 1.189, "excess_volume_A": 0.34, "work_of_separation_J_m2": 3.28, "roomiest_hole_radius_A": 1.98, "roomiest_hole_radius_in_the_bulk_A": 1.6, "repeat_in_coincidence_cells": 1, "found_by": "A search of 932 trials on interatomic potentials, ranked by the learned PET-MAD, varied the grains' slide, the boundary's number of atoms and its repeat, at the crystal's composition. r²SCAN relaxed the lowest candidates, and this is the lowest of those that ended soundly, or the simplest that ties with it."}, "in_the_perfect_crystal": [{"defect": "N as an interstitial", "searched": {"PET-MAD": {"starts": 23, "forms": 2, "paths": 15}, "r²SCAN": {"forms": 2, "paths": 1}}, "forms": [{"form": "A", "N": {"neighbours_A": {"Ni": [1.85, 1.85], "Al": [1.98, 1.98, 1.98, 1.98]}, "next_atom_beyond_those_A": 3.24, "Voronoi_volume_A3": 7.3, "Bader_charge_e": -2.29}, "over_the_lowest_form_eV": {"r²SCAN": 0.0}}, {"form": "B", "N": {"neighbours_A": {"Al": [1.79, 1.79], "Ni": [2.0, 2.0, 2.0, 2.01]}, "next_atom_beyond_those_A": 3.24, "Voronoi_volume_A3": 7.2}, "over_the_lowest_form_eV": {"r²SCAN": 0.16}}], "main_hops": [{"hop": 1, "between_forms": ["A", "B"], "atoms_that_move_A": [["N", 1.43]], "N_at_the_top": {"neighbours_A": {"Al": [1.81, 1.81], "Ni": [1.88, 1.88]}, "next_atom_beyond_those_A": 2.57, "Voronoi_volume_A3": 8.0, "Bader_charge_e": -1.93}, "top_over_its_two_ends_eV": {"r²SCAN": [0.54, 0.38]}, "top_over_the_lowest_form_eV": {"r²SCAN": 0.54}}], "lowest_route_in_any_direction": {"hops_in_a_repeat": 2, "repeat_A": 2.86, "highest_hop": 1, "migration_barrier_eV": {"r²SCAN": 0.54, "PBEsol": 0.51, "RPBE": 0.41}}}], "at_the_boundary": [{"defect": "N as an interstitial", "searched": {"PET-MAD": {"starts": 140, "forms": 32, "paths": 82}, "r²SCAN": {"forms": 5, "paths": 5}}, "forms": [{"form": "A", "N": {"height_A": 0.04, "neighbours_A": {"Al": [1.86, 1.89, 1.89, 2.0], "Ni": [2.04]}, "next_atom_beyond_those_A": 2.81, "Voronoi_volume_A3": 9.1, "Bader_charge_e": -2.42}, "over_the_lowest_form_eV": {"r²SCAN": 0.0}}, {"form": "B", "N": {"height_A": 1.03, "neighbours_A": {"Al": [1.95, 2.02, 2.02, 2.06, 2.06], "Ni": [1.96]}, "next_atom_beyond_those_A": 3.24, "Voronoi_volume_A3": 8.3, "Bader_charge_e": -2.51}, "over_the_lowest_form_eV": {"r²SCAN": 0.13}}, {"form": "C", "N": {"height_A": 0.26, "neighbours_A": {"Al": [1.83, 1.91, 1.91], "Ni": [1.99, 1.99]}, "next_atom_beyond_those_A": 3.04, "Voronoi_volume_A3": 9.1, "Bader_charge_e": -2.13}, "over_the_lowest_form_eV": {"r²SCAN": 0.42}}, {"form": "D", "N": {"height_A": 0.68, "neighbours_A": {"Al": [1.88, 1.96, 1.96], "Ni": [1.91, 2.05, 2.06]}, "next_atom_beyond_those_A": 3.14, "Voronoi_volume_A3": 8.2, "Bader_charge_e": -2.09}, "over_the_lowest_form_eV": {"r²SCAN": 0.56}}, {"form": "E", "N": {"height_A": 0.43, "neighbours_A": {"Al": [2.01, 2.02, 2.02], "Ni": [2.09, 2.09, 2.24, 2.24, 2.35]}, "next_atom_beyond_those_A": 3.03, "Voronoi_volume_A3": 8.1, "Bader_charge_e": -1.92}, "over_the_lowest_form_eV": {"r²SCAN": 1.12}}], "main_hops": [{"hop": 1, "between_forms": ["A", "B"], "atoms_that_move_A": [["N", 1.75]], "N_at_the_top": {"height_A": 0.57, "neighbours_A": {"Al": [1.82, 1.87, 1.9]}, "next_atom_beyond_those_A": 2.36, "Voronoi_volume_A3": 9.7, "Bader_charge_e": -2.25}, "top_over_its_two_ends_eV": {"r²SCAN": [0.78, 0.65]}, "top_over_the_lowest_form_eV": {"r²SCAN": 0.78}}, {"hop": 2, "between_forms": ["C", "B"], "atoms_that_move_A": [["N", 1.45]], "N_at_the_top": {"height_A": 0.32, "neighbours_A": {"Al": [1.84, 1.87, 1.88]}, "next_atom_beyond_those_A": 2.37, "Voronoi_volume_A3": 9.7, "Bader_charge_e": -2.16}, "top_over_its_two_ends_eV": {"r²SCAN": [0.37, 0.66]}, "top_over_the_lowest_form_eV": {"r²SCAN": 0.79}}, {"hop": 3, "between_forms": ["D", "B"], "atoms_that_move_A": [["N", 1.74]], "N_at_the_top": {"height_A": 1.13, "neighbours_A": {"Al": [1.86, 1.86, 1.9], "Ni": [2.11, 2.29]}, "next_atom_beyond_those_A": 2.75, "Voronoi_volume_A3": 9.2, "Bader_charge_e": -2.16}, "top_over_its_two_ends_eV": {"r²SCAN": [0.31, 0.74]}, "top_over_the_lowest_form_eV": {"r²SCAN": 0.87}}, {"hop": 4, "between_forms": ["C", "E"], "atoms_that_move_A": [["N", 1.43]], "N_at_the_top": {"height_A": 0.55, "neighbours_A": {"Al": [1.97, 1.97, 2.03], "Ni": [1.99, 1.99]}, "next_atom_beyond_those_A": 2.55, "Voronoi_volume_A3": 8.4, "Bader_charge_e": -2.01}, "top_over_its_two_ends_eV": {"r²SCAN": [0.8, 0.1]}, "top_over_the_lowest_form_eV": {"r²SCAN": 1.22}}, {"hop": 5, "between_forms": ["D", "E"], "atoms_that_move_A": [["N", 2.85]], "N_at_the_top": {"height_A": 0.27, "neighbours_A": {"Ni": [1.82, 1.82, 1.85], "Al": [1.9]}, "next_atom_beyond_those_A": 2.48, "Voronoi_volume_A3": 8.4, "Bader_charge_e": -1.57}, "top_over_its_two_ends_eV": {"r²SCAN": [1.2, 0.64]}, "top_over_the_lowest_form_eV": {"r²SCAN": 1.76}}], "lowest_route_along_[001]": {"hops_in_a_repeat": 2, "repeat_A": {"[001]": 2.86, "[1-20]": 0.0}, "highest_hop": 1, "migration_barrier_eV": {"r²SCAN": 0.78, "PBEsol": 0.67, "RPBE": 0.63}}, "lowest_route_along_[1-20]": {"hops_in_a_repeat": 4, "repeat_A": {"[001]": 0.0, "[1-20]": 6.4}, "highest_hop": 5, "migration_barrier_eV": {"r²SCAN": 1.76, "PBEsol": 1.54, "RPBE": 1.69}}}], "result": {"in the perfect crystal": {"migration_barrier_eV": {"r²SCAN": 0.54, "PBEsol": 0.51, "RPBE": 0.41}}, "along [001]": {"migration_barrier_eV": {"r²SCAN": 0.78, "PBEsol": 0.67, "RPBE": 0.63}}, "along [1-20]": {"migration_barrier_eV": {"r²SCAN": 1.76, "PBEsol": 1.54, "RPBE": 1.69}}, "segregation_energy_eV_negative_if_bound": {"r²SCAN": -1.75, "PBEsol": -1.58, "RPBE": -1.63}, "easiest_top_over_the_lowest_state_in_the_perfect_crystal_eV": {"r²SCAN": -0.97, "PBEsol": -0.91, "RPBE": -1.0}, "easiest_direction_less_the_perfect_crystal_eV": {"r²SCAN": 0.24, "PBEsol": 0.16, "RPBE": 0.23}, "agreement": "The methods agree on the sign. In r²SCAN, PBEsol and RPBE the migration barrier is higher along the boundary. They span 0.08 eV, or 33% of the largest.", "with_the_segregation_energy_counted": {"about": "That difference plus the segregation energy is the change in the activation energy of the flux that this defect carries, while it's dilute and in equilibrium with the perfect crystal. A strongly bound one soon fills its sites, and then gains less. Another defect may carry more.", "easiest_direction_less_the_perfect_crystal_eV": {"r²SCAN": -1.51, "PBEsol": -1.42, "RPBE": -1.41}, "agreement": "The methods agree on the sign. In r²SCAN, PBEsol and RPBE that flux has a lower activation energy along the boundary. They span 0.10 eV, or 7% of the largest."}, "log10_rates": {"about": "The common logarithm of (kT/h) exp(−E/kT), per second, with that migration barrier as E. The prefactor is assumed, and entropies and correlation are left out, so it may be off by a few powers of ten. It's for a defect that is already there.", "at_100_C": {"easiest direction": {"r²SCAN": 2.4, "PBEsol": 3.8, "RPBE": 4.4, "spread": 2.0}, "perfect crystal": {"r²SCAN": 5.6, "PBEsol": 6.0, "RPBE": 7.4, "spread": 1.8}}, "at_400_C": {"easiest direction": {"r²SCAN": 7.3, "PBEsol": 8.1, "RPBE": 8.4, "spread": 1.1}, "perfect crystal": {"r²SCAN": 9.1, "PBEsol": 9.3, "RPBE": 10.1, "spread": 1.0}}}}, "structures": {"of": "N as an interstitial, at the boundary, relaxed in r²SCAN", "cell_A": [[5.7275, 6.4036, 0.0], [-5.7275, 6.4036, 0.0], [0.0, 0.0, 28.8485]], "boundary_at_z_A": 14.42, "symbols": "Al Ni Al Ni Al Ni Al Ni Al Ni Al Ni Al Ni Al Ni Al Ni Al Ni Al Ni Al Ni Ni Al Ni Al Ni Al Ni Al Ni Al Ni Al Ni Al Ni Al Ni Al Ni Al Ni Al Ni Al Ni Al Ni Al Ni Al Ni Al Ni Al Ni Al Ni Al Ni Al Ni Al Ni Al Ni Al Ni Al Ni Al Ni Al Ni Al Ni Al Ni Al Ni Al Ni Al Ni Al Ni Al Ni Al Ni Al Ni Al Ni Al Ni Al Ni Al Ni Al Ni Al Ni Al Ni Al Ni Al Ni Al Ni Al Ni Al Ni Al Ni Al Ni Al Ni Al Ni Al Ni Al Ni Al Ni Al Ni Al Ni Al Ni Al Ni Al Ni Al Ni Al Ni Al Ni Al Ni Al Ni Al Ni Al Ni Al Ni Al Ni Al Ni Al Ni Al Ni Al Ni Al Ni Al Ni Al Ni Al N", "lowest_form_A": [[-2.15, 10.8, 0.75], [-0.72, 12.58, 1.6], [-2.15, 8.12, 1.89], [-2.15, 10.45, 27.23], [-0.72, 8.63, 28.1], [-2.15, 6.72, 28.5], [0.72, 4.4, 0.75], [2.15, 6.18, 1.6], [0.72, 1.72, 1.89], [0.72, 4.04, 27.23], [2.15, 2.23, 28.1], [0.72, 0.32, 28.5], [0.72, 10.8, 0.75], [2.15, 12.58, 1.6], [0.72, 8.12, 1.89], [0.72, 10.45, 27.23], [2.15, 8.63, 28.1], [0.72, 6.72, 28.5], [3.58, 10.8, 0.75], [5.01, 12.58, 1.6], [3.58, 8.12, 1.89], [3.58, 10.45, 27.23], [5.01, 8.63, 28.1], [3.58, 6.72, 28.5], [-0.72, 10.02, 2.64], [-2.15, 11.95, 3.38], [-0.72, 7.53, 3.92], [-2.15, 9.41, 4.57], [-0.72, 11.3, 5.26], [-2.15, 6.85, 5.86], [-0.72, 8.75, 6.48], [-2.15, 10.69, 7.16], [-0.7, 12.63, 7.79], [-2.16, 8.15, 8.43], [-0.71, 10.08, 9.08], [-2.14, 12.0, 9.7], [-0.73, 7.51, 10.35], [-2.14, 9.44, 10.97], [-0.69, 11.33, 11.66], [-2.16, 6.86, 12.3], [-0.69, 8.77, 12.82], [-2.09, 10.69, 13.58], [-0.7, 12.54, 14.07], [-0.66, 8.38, 15.2], [-2.1, 6.59, 16.06], [-0.72, 11.03, 16.34], [-2.08, 9.09, 17.17], [-0.67, 7.19, 17.84], [-2.18, 11.6, 18.33], [-0.7, 9.77, 19.05], [-2.12, 7.85, 19.71], [-0.74, 12.32, 20.31], [-2.16, 10.42, 20.94], [-0.71, 8.5, 21.62], [-2.14, 6.56, 22.24], [-0.72, 11.05, 22.87], [-2.15, 9.11, 23.53], [-0.71, 7.22, 24.17], [-2.15, 11.71, 24.8], [-0.72, 9.79, 25.4], [-2.15, 7.9, 26.11], [-0.72, 12.37, 26.73], [2.15, 3.62, 2.63], [0.72, 5.54, 3.38], [2.15, 1.12, 3.92], [0.72, 3.0, 4.57], [2.15, 4.9, 5.26], [0.72, 0.44, 5.86], [2.15, 2.35, 6.48], [0.71, 4.28, 7.16], [2.15, 6.22, 7.79], [0.72, 1.75, 8.43], [2.14, 3.69, 9.08], [0.7, 5.59, 9.7], [2.15, 1.12, 10.39], [0.71, 3.04, 10.97], [2.14, 4.96, 11.6], [0.72, 0.46, 12.3], [2.15, 2.36, 12.8], [0.66, 4.29, 13.58], [2.14, 6.3, 14.0], [2.14, 1.86, 15.3], [0.66, 0.19, 16.06], [2.14, 4.51, 16.21], [0.64, 2.69, 17.17], [2.14, 0.8, 17.85], [0.75, 5.19, 18.33], [2.14, 3.33, 19.03], [0.69, 1.45, 19.71], [2.15, 5.91, 20.3], [0.72, 4.01, 20.94], [2.15, 2.08, 21.61], [0.71, 0.16, 22.24], [2.15, 4.64, 22.87], [0.72, 2.71, 23.53], [2.15, 0.81, 24.17], [0.72, 5.31, 24.8], [2.15, 3.38, 25.4], [0.72, 1.5, 26.11], [2.15, 5.96, 26.73], [2.15, 10.02, 2.64], [0.72, 11.95, 3.38], [2.15, 7.53, 3.92], [0.72, 9.4, 4.57], [2.15, 11.3, 5.25], [0.71, 6.84, 5.86], [2.15, 8.75, 6.48], [0.72, 10.68, 7.16], [2.15, 12.62, 7.79], [0.71, 8.14, 8.41], [2.15, 10.07, 9.08], [0.73, 12.0, 9.72], [2.15, 7.51, 10.34], [0.72, 9.43, 10.96], [2.15, 11.32, 11.68], [0.7, 6.86, 12.25], [2.15, 8.79, 12.81], [0.71, 10.59, 13.68], [2.15, 12.48, 14.1], [2.14, 8.43, 15.21], [0.77, 6.54, 16.03], [2.14, 11.07, 16.35], [0.73, 9.14, 17.11], [2.14, 7.21, 17.84], [0.7, 11.65, 18.37], [2.14, 9.78, 19.04], [0.73, 7.87, 19.72], [2.15, 12.33, 20.32], [0.71, 10.44, 20.94], [2.15, 8.51, 21.62], [0.72, 6.56, 22.24], [2.15, 11.06, 22.88], [0.71, 9.12, 23.53], [2.15, 7.22, 24.17], [0.71, 11.71, 24.8], [2.15, 9.79, 25.4], [0.72, 7.9, 26.11], [2.15, 12.36, 26.73], [5.01, 10.02, 2.64], [3.58, 11.95, 3.38], [5.01, 7.53, 3.92], [3.58, 9.4, 4.57], [5.01, 11.3, 5.26], [3.58, 6.84, 5.86], [5.01, 8.75, 6.48], [3.58, 10.68, 7.16], [5.0, 12.63, 7.79], [3.58, 8.14, 8.41], [5.0, 10.08, 9.08], [3.56, 12.0, 9.72], [5.02, 7.51, 10.35], [3.58, 9.43, 10.96], [4.98, 11.32, 11.66], [3.6, 6.86, 12.25], [4.98, 8.77, 12.82], [3.58, 10.59, 13.68], [4.99, 12.54, 14.07], [4.95, 8.38, 15.2], [3.52, 6.54, 16.03], [5.0, 11.03, 16.34], [3.56, 9.14, 17.11], [4.96, 7.19, 17.84], [3.59, 11.65, 18.37], [4.99, 9.77, 19.05], [3.56, 7.87, 19.72], [5.03, 12.32, 20.31], [3.58, 10.44, 20.94], [5.0, 8.5, 21.62], [3.57, 6.56, 22.24], [5.01, 11.05, 22.87], [3.58, 9.12, 23.53], [5.01, 7.22, 24.17], [3.58, 11.71, 24.8], [5.01, 9.79, 25.4], [3.58, 7.9, 26.11], [5.01, 12.37, 26.73], [2.15, 3.52, 14.46]], "top_of_the_easiest_route_A": [[-2.15, 10.8, 0.75], [-0.72, 12.58, 1.6], [-2.15, 8.12, 1.89], [-2.15, 10.45, 27.23], [-0.72, 8.63, 28.1], [-2.15, 6.72, 28.5], [0.72, 4.4, 0.75], [2.15, 6.18, 1.6], [0.72, 1.72, 1.89], [0.72, 4.04, 27.23], [2.15, 2.23, 28.1], [0.72, 0.32, 28.5], [0.72, 10.8, 0.75], [2.15, 12.58, 1.6], [0.72, 8.12, 1.89], [0.72, 10.45, 27.23], [2.15, 8.63, 28.1], [0.72, 6.72, 28.5], [3.58, 10.8, 0.75], [5.01, 12.58, 1.6], [3.58, 8.12, 1.89], [3.58, 10.45, 27.23], [5.01, 8.63, 28.1], [3.58, 6.72, 28.5], [-0.72, 10.02, 2.63], [-2.15, 11.94, 3.39], [-0.72, 7.52, 3.92], [-2.15, 9.4, 4.57], [-0.72, 11.3, 5.26], [-2.15, 6.84, 5.86], [-0.72, 8.74, 6.48], [-2.16, 10.68, 7.17], [-0.73, 12.62, 7.8], [-2.16, 8.14, 8.42], [-0.73, 10.07, 9.08], [-2.16, 11.98, 9.73], [-0.75, 7.48, 10.36], [-2.16, 9.43, 10.96], [-0.7, 11.32, 11.66], [-2.19, 6.85, 12.29], [-0.76, 8.78, 12.83], [-2.15, 10.65, 13.64], [-0.71, 12.51, 14.06], [-0.68, 8.42, 15.2], [-2.09, 6.6, 16.1], [-0.72, 11.04, 16.33], [-2.05, 9.11, 17.17], [-0.66, 7.22, 17.86], [-2.15, 11.63, 18.35], [-0.69, 9.78, 19.05], [-2.13, 7.88, 19.71], [-0.72, 12.34, 20.31], [-2.15, 10.43, 20.92], [-0.7, 8.51, 21.61], [-2.14, 6.58, 22.24], [-0.71, 11.06, 22.87], [-2.14, 9.12, 23.52], [-0.71, 7.22, 24.17], [-2.15, 11.72, 24.8], [-0.71, 9.79, 25.4], [-2.14, 7.9, 26.11], [-0.72, 12.37, 26.73], [2.15, 3.62, 2.63], [0.71, 5.54, 3.39], [2.14, 1.12, 3.92], [0.71, 3.0, 4.57], [2.14, 4.89, 5.26], [0.71, 0.44, 5.86], [2.14, 2.34, 6.48], [0.7, 4.27, 7.17], [2.13, 6.21, 7.8], [0.71, 1.73, 8.42], [2.13, 3.67, 9.09], [0.7, 5.57, 9.73], [2.13, 1.08, 10.34], [0.7, 3.02, 10.97], [2.13, 4.91, 11.69], [0.72, 0.47, 12.3], [2.18, 2.39, 12.78], [0.64, 4.28, 13.6], [2.18, 6.23, 14.02], [2.25, 1.77, 15.2], [0.67, 0.18, 16.05], [2.17, 4.66, 16.33], [0.65, 2.74, 17.05], [2.14, 0.83, 17.83], [0.74, 5.23, 18.33], [2.15, 3.35, 19.0], [0.71, 1.47, 19.72], [2.16, 5.93, 20.3], [0.73, 4.03, 20.92], [2.15, 2.1, 21.61], [0.72, 0.16, 22.26], [2.15, 4.65, 22.87], [0.72, 2.72, 23.52], [2.15, 0.82, 24.17], [0.72, 5.32, 24.8], [2.15, 3.39, 25.4], [0.72, 1.5, 26.11], [2.15, 5.96, 26.73], [2.14, 10.02, 2.64], [0.71, 11.95, 3.39], [2.14, 7.52, 3.92], [0.71, 9.4, 4.57], [2.14, 11.3, 5.26], [0.71, 6.84, 5.87], [2.13, 8.74, 6.48], [0.7, 10.68, 7.16], [2.14, 12.61, 7.79], [0.7, 8.13, 8.43], [2.12, 10.06, 9.08], [0.71, 11.98, 9.72], [2.12, 7.48, 10.36], [0.68, 9.41, 10.97], [2.13, 11.3, 11.67], [0.67, 6.85, 12.3], [2.11, 8.77, 12.8], [0.69, 10.57, 13.66], [2.13, 12.44, 14.08], [2.14, 8.42, 15.18], [0.73, 6.62, 16.03], [2.15, 11.08, 16.33], [0.76, 9.16, 17.1], [2.17, 7.23, 17.83], [0.71, 11.66, 18.36], [2.17, 9.79, 19.02], [0.75, 7.89, 19.72], [2.15, 12.35, 20.31], [0.73, 10.45, 20.94], [2.16, 8.52, 21.62], [0.73, 6.57, 22.24], [2.16, 11.06, 22.87], [0.72, 9.13, 23.53], [2.15, 7.23, 24.17], [0.72, 11.72, 24.8], [2.15, 9.79, 25.4], [0.72, 7.9, 26.11], [2.15, 12.37, 26.73], [5.01, 10.02, 2.64], [3.58, 11.94, 3.39], [5.0, 7.52, 3.92], [3.57, 9.4, 4.57], [5.0, 11.3, 5.26], [3.57, 6.84, 5.87], [5.0, 8.74, 6.48], [3.57, 10.67, 7.17], [5.0, 12.61, 7.8], [3.56, 8.13, 8.42], [5.0, 10.07, 9.08], [3.56, 11.97, 9.72], [5.01, 7.49, 10.34], [3.55, 9.41, 10.95], [4.96, 11.31, 11.66], [3.58, 6.85, 12.25], [4.96, 8.77, 12.77], [3.57, 10.56, 13.68], [4.95, 12.52, 14.09], [4.97, 8.37, 15.13], [3.56, 6.58, 16.02], [4.99, 11.08, 16.35], [3.59, 9.17, 17.05], [5.0, 7.23, 17.83], [3.59, 11.68, 18.38], [5.02, 9.78, 19.01], [3.59, 7.88, 19.71], [5.04, 12.34, 20.31], [3.6, 10.45, 20.92], [5.02, 8.51, 21.61], [3.59, 6.57, 22.24], [5.02, 11.06, 22.87], [3.59, 9.13, 23.53], [5.01, 7.22, 24.17], [3.59, 11.72, 24.8], [5.02, 9.79, 25.4], [3.58, 7.9, 26.11], [5.01, 12.37, 26.73], [1.57, 3.45, 15.0]]}, "run_times": ["search for forms and paths on the learned potential PET-MAD (177 atoms): 1,528 s on 16 vCPUs (AMD EPYC).", "r²SCAN relaxations of forms, paths and saddles in the DFT code, 13 runs (129 to 177 atoms): 172 to 1,009 s each on 8 vCPUs (AMD EPYC, Intel Xeon).", "search for forms and paths on the learned potential PET-MAD, 7 runs (129 to 177 atoms): 2 to 545 s each on 8 vCPUs (AMD EPYC, Intel Xeon).", "r²SCAN single point, with a search for lower electronic states, in the DFT code, 10 runs (177 atoms): 51 to 60 s each on one H100.", "PBEsol stresses of the perfect crystal, for its lattice, in the DFT code (2 atoms): 5 s on 16 vCPUs (AMD EPYC).", "PBEsol single point, with a search for lower electronic states, in the DFT code, 3 runs (177 atoms): 30 to 40 s each on one H100.", "RPBE stresses of the perfect crystal, for its lattice, in the DFT code (2 atoms): 7 s on 16 vCPUs (AMD EPYC).", "RPBE single point, with a search for lower electronic states, in the DFT code, 4 runs (129 to 177 atoms): 28 to 33 s each on one H100.", "r²SCAN single point, with a search for lower electronic states, in the DFT code, 4 runs (129 to 176 atoms): 257 to 882 s each on 16 vCPUs (AMD EPYC, Intel Xeon).", "PBEsol single point, with a search for lower electronic states, in the DFT code, 3 runs (129 to 176 atoms): 129 to 627 s each on 16 vCPUs (Intel Xeon).", "RPBE single point, with a search for lower electronic states, in the DFT code, 2 runs (129 to 176 atoms): 179 to 429 s each on 16 vCPUs (Intel Xeon).", "r²SCAN single point, with a search for lower electronic states, in the DFT code (128 atoms): 31 s on one H200.", "PBEsol single point, with a search for lower electronic states, in the DFT code (128 atoms): 17 s on one H200.", "RPBE single point, with a search for lower electronic states, in the DFT code (128 atoms): 22 s on one H200."]}